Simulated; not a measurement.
{"step": "SiH3N(CH3)2* → N(CH3)2* + SiH3*", "face": "ScSi(010)", "method": "r²SCAN+rVV10 single points in two plane-wave PAW programs, our DFT code and VASP 6.6.1 (at 600 eV, mostly on its GW or hard potentials, with real-space projectors and from a rough start in RPBE), on a saddle and the minima on its two sides, as rev-vdW-DF2 made them from a learned potential's path. They share the slab of 64 atoms, the k-mesh and the smearing. Both values are without spin, so that they can be compared. rev-vdW-DF2 found no moment at the saddle, though r²SCAN may have a lower, magnetic state. The minima needn't be the lowest states of the reactants and products, and a star marks what is adsorbed. This tests the programs, and says nothing of the functional's own error.", "bonded": {"before": "N to 1 Sc; Si to 2 Sc; H to 1 Sc", "top": "N to 1 Sc; Si to 2 Sc; H to 1 Sc", "after": "N to 2 Sc; Si to 2 Sc; H to 1 Sc"}, "top_above_the_minimum_before_it_eV": {"our DFT code": 0.221, "VASP": 0.215, "difference": "0.006 eV, 2.8% of their mean size"}, "top_above_the_minimum_after_it_eV": {"our DFT code": 0.403, "VASP": 0.406, "difference": "0.003 eV, 0.7% of their mean size"}, "run_times": ["r²SCAN+rVV10 single point on a slab in our DFT code, with a search for lower electronic states, 3 runs (77 atoms): 122 to 218 s each on 16 vCPUs (AMD EPYC, Intel Xeon)."]}